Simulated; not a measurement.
{"reaction": "SiF(CH3)3 + HF → SiF2(CH3)2 + CH4", "what": "Protolysis in the gas: the F of HF takes the place of CH3 on Si, and that leaves with its H.", "about": "One reaction of two uncharged molecules in the gas. The first is a precursor for atomic layer or chemical vapour deposition, a fragment of one or the product of its earlier exchanges, and the other a co-reactant, etchant, by-product or radical that it may meet. Such reactions run where doses overlap, and are only analogues of those on a surface. The reaction was listed by rule, so the same pair may react faster in another way, and its molecules may never have been made. Each is taken as a monomer, though some, such as BH3 and many of Al's, dimerise. Formulas show which atoms are joined, and no multiple bonds.", "method": {"program": "PySCF 2.15.1, in Gaussian basis sets with density fitting. Elements beyond Kr have scalar-relativistic core potentials, and lighter ones no relativity.", "search": "The learned potential OrbMol-v2 searched each molecule's shapes, conformers and spins. It sought the path from random guesses with the bonds half made, and by drawing the free molecules together, and followed each saddle down on both sides. Isomers of one complex are taken to interconvert freely.", "structures": "The lowest few forms of each molecule and the lowest path's saddles were relaxed in ωB97X-D3(BJ), in def2-TZVP with def2-SVP on C and H. So were that path's intermediates, and the reactants' complex and the deepest one where the potential binds them by over 34 kJ/mol, in one whole spin. That functional also gave the harmonic vibrations (by finite differences), the dipoles, the Mayer bond orders and the Hirshfeld charges, whose free atoms are spherical, spin-restricted Hartree–Fock ones.", "energies": "Single points on those structures in def2-TZVPD, with no counterpoise correction. ωB97M-V is the main method, and each molecule has the spin that is lowest in it. Open shells are unrestricted, and so is a singlet saddle, pair's complex or molecule with a partly filled d shell, where ωB97X-D3(BJ) finds that lower. Those states were tested for stability only in that functional, from which the others start. The d⁰ molecules of Cr, Ru and Os were tested too, unless a doubt says otherwise, but are taken as open shells only where all four functionals prefer that by 8 kJ/mol or more, since exact exchange favours it. Other singlet molecules are restricted and untested. r²SCAN has no exact exchange, and usually puts barriers too low. Spin–orbit coupling is left out, but for the levels of free O, OH and halogen atoms, which are from separate first-order PBE0 runs in our DFT code.", "CCSD(T)": "On restricted Hartree–Fock orbitals with a frozen core, in def2-TZVPP, plus MP2's change on going to def2-QZVPP. It isn't extrapolated to a complete basis. Transition metals' outer s and p shells, and the d shells of Ga to Br and In to I, are correlated in these valence bases with no counterpoise correction, which overbinds their saddles and complexes (by up to 26 kJ/mol, or 39%, in a few tests in MP2).", "thermal_terms": "Ideal gases at 1 bar, of rigid rotors with unscaled harmonic vibrations, each in one conformer. The entropy of modes under about 100 cm⁻¹ is damped by Grimme's formula. All the methods share these terms.", "rates": "Transition-state theory from the free reactants over each saddle, with Eckart's tunnelling. That is in series with their meeting, as hard spheres 5 Å across, and with the products' parting, by detailed balance with such a meeting (or for a single product, with its falling apart at kT/h). They're forward rates, in the limit of high pressure, with any complex in a steady state. An error of 10 kJ/mol changes one eightfold at 300 °C. The shared entropies' error can be tenfold too, and isn't in the spread."}, "known_errors": ["Against measurements on small molecules, ωB97M-V missed three of our five marks. Its reaction enthalpies are off by 7 kJ/mol on average (8%) in 27 cases with no transition metal, which passed, and by 20 (24%) in 14 with one, which missed. Its 16 rates of abstraction are off threefold on average, which passed. Its 12 other rates are off twentyfold, and their changes between like cases by 106%, which missed. The worst are its only two of transition metals: Ti(NMe2)4 with NH3 is ten million times too slow, for no known reason, and Fe(CO)4 with H2, which changes spin, 20,000 times too fast. Its 20 activation energies are off by 7 kJ/mol (42%), which missed. In that order CCSD(T), which lacks that Ti case, is off by 6%, 16%, elevenfold, eightfold and 21%. Four more cases have no calculated rate. Nearly all the rates are of silanes and germanes, and none is of Mo, W, Ru, Rh or Ir, nor of an exchange between centres, a silylation, an addition to an oxo or a transfer of O.", "In 47 random cases with a rate, most of them small, a separate search from other random starts gave one over ten times higher in 1 (2%), by 300,000 times, and over ten times lower in 2.", "DFT refines only the potential's lowest saddle for a stage, unless that fails. "], "molecules": {"SiF(CH3)3": {"spin": "singlet", "reacting_bonds": ["Si–C 1.86 Å, order 1.13"], "charges_e": ["Si +0.45"], "dipole_D": 1.9, "symmetry_number": 3}, "HF": {"spin": "singlet", "reacting_bonds": ["H–F 0.93 Å, order 0.97"], "dipole_D": 1.9, "symmetry_number": 1}, "SiF2(CH3)2": {"spin": "singlet", "reacting_bonds": ["Si–F 1.60 Å, order 1.10"], "charges_e": ["Si +0.52"], "dipole_D": 2.43, "symmetry_number": 2}, "CH4": {"spin": "singlet", "reacting_bonds": ["H–C 1.10 Å, order 1.00"], "dipole_D": 0.0, "symmetry_number": 12}}, "reaction_enthalpy_at_298_K_kJ_mol": {"ωB97M-V": -157.1, "PW6B95-D3(BJ)": -160.1, "PBE0-D3(BJ)": -149.3, "r²SCAN-D4": -162.9, "CCSD(T)": -157.5, "range": "13.6 kJ/mol, 9% of their mean size", "signs": "agree"}, "of_which_zero_point_kJ_mol": 4.5, "reaction_entropy_at_298_K_J_mol_K": -1.2, "ωB97M-V_reaction_free_energy_at_1_bar_kJ_mol": {"100 °C": -156.6, "200 °C": -156.1, "300 °C": -155.4, "400 °C": -154.5}, "paths": [{"whole_spin": "singlet", "tries": 128, "path": "The lowest found. A lower one may exist.", "stages": [{"saddle_between": "the reactants' complex and the products' complex, by descents on the potential, whose saddle is like this one", "imaginary_mode_cm-1": "880i", "enthalpy_over_the_free_reactants_at_298_K_kJ_mol": {"ωB97M-V": 118.2, "PW6B95-D3(BJ)": 117.8, "PBE0-D3(BJ)": 114.9, "r²SCAN-D4": 102.9, "CCSD(T)": 135.2, "range": "32.3 kJ/mol, 27% of their mean size", "signs": "agree"}, "of_which_zero_point_kJ_mol": 1.4, "entropy_at_298_K_J_mol_K": -143.5, "parting": ["Si–C 2.11 Å, order 0.67", "H–F 1.23 Å, order 0.35"], "forming": ["Si–F 2.00 Å, order 0.49", "H–C 1.31 Å, order 0.48"], "other_bonds_between_the_two": ["Si–H 1.80 Å, order 0.15"], "charge_on_the_first_reactants_atoms_e": 0.12, "structure_Å": "C 0.00 0.00 0.00; H -0.13 1.08 -0.17; H -0.93 -0.36 0.48; H 0.82 -0.19 0.70; Si 1.09 -0.41 -1.76; C 2.18 -1.91 -1.73; H 3.22 -1.64 -1.91; H 1.84 -2.65 -2.48; H 2.12 -2.40 -0.74; C 0.47 0.38 -3.32; H -0.41 1.00 -3.11; H 0.16 -0.39 -4.05; H 1.24 1.02 -3.76; F 2.14 0.74 -1.23; F -0.49 -1.64 -1.83; H -0.40 -0.89 -0.86"}]}], "rates": {"°C": [100, 200, 300, 400], "log10_rate_constant_cm3_per_molecule_and_s": {"ωB97M-V": [-30.3, -26.7, -24.4, -22.7], "PW6B95-D3(BJ)": [-30.2, -26.7, -24.3, -22.6], "PBE0-D3(BJ)": [-29.8, -26.3, -24.1, -22.4], "r²SCAN-D4": [-28.1, -25.0, -23.0, -21.5], "CCSD(T)": [-32.6, -28.6, -25.9, -24.0], "range": [4.5, 3.6, 2.9, 2.5]}, "ωB97M-V_log10_chance_per_collision": [-21.0, -17.5, -15.2, -13.5], "ωB97M-V_limited_at_300_°C_by": "a saddle", "ωB97M-V_tunnelling_factor_at_the_highest_saddle": [1.7, 1.4, 1.2, 1.2]}, "run_times": ["search over shapes, conformers and spins, with the learned potential OrbMol-v2, 4 runs (2 to 14 atoms): 9 to 20 s each on 4 vCPUs (AMD EPYC, Intel Xeon).", "ωB97X-D3(BJ) relaxations and vibrations, and single points in four functionals, in PySCF, 2 runs (11 to 14 atoms): 146 to 220 s each on 8 vCPUs (AMD EPYC, Intel Xeon).", "ωB97X-D3(BJ) relaxations and vibrations, and single points in four functionals, in PySCF, 2 runs (2 to 5 atoms): 10 to 15 s each on 4 vCPUs (AMD EPYC).", "search for a reaction's path, with the learned potential OrbMol-v2, 2 runs (16 atoms): 430 to 436 s each on 16 vCPUs (AMD EPYC).", "ωB97X-D3(BJ) saddle search and vibrations, and single points in four functionals, in PySCF (16 atoms): 554 s on 8 vCPUs (AMD EPYC).", "CCSD(T) in a triple-zeta basis, and MP2 in that and a quadruple-zeta one, in PySCF (16 atoms): 949 s on 16 vCPUs (AMD EPYC).", "CCSD(T) in a triple-zeta basis, and MP2 in that and a quadruple-zeta one, in PySCF, 2 runs (11 to 14 atoms): 547 to 721 s each on 8 vCPUs (AMD EPYC).", "CCSD(T) in a triple-zeta basis, and MP2 in that and a quadruple-zeta one, in PySCF, 2 runs (2 to 5 atoms): 4 to 7 s each on 4 vCPUs (AMD EPYC)."]}